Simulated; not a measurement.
{"material": "Fm-3m NbN(100) on P-42₁m AgYTe₂(001)", "family": "metals on semiconductors and insulators", "design": {"substrate": "AgYTe2", "film": "NbN", "fit": 1}, "method": "One abrupt interface between two stoichiometric slabs in vacuum, at 0 K, with the film strained to the substrate. Indices are on the axes of each space group's standard setting. Each crystal was relaxed beforehand in r²SCAN+rVV10 in VASP. The learned potential PET-MAD ranked its faces and endings, and with D3 chose the arrangement, and but for magnetic metals and some other magnets set the film's thinning and inner displacements and each slab's far face, which DFT holds as they are. r²SCAN+rVV10 in our DFT code (PAW, 480 eV, dipole correction) relaxed up to 6 Å on each side of the interface, and the same atoms of each slab alone, for up to three pairs of endings. The values are those of the pair with the highest work of separation less the cost of its two cuts, which is the potential's less what the bare slabs gain in DFT. Band edges are those of the unstrained bulk crystals in HSE06, plus any spin–orbit shift from r²SCAN in VASP, lined up by the atoms' potentials in each slab's middle, and followed to the interface along any field there.", "check_against_measurements": {"summary": "The barriers were compared with published measurements on 249 pairs, whatever face was measured and with a pair's two barriers related by its measured gap, and were 0.45 eV off for electrons and 0.53 for holes (root mean square), with the largest misses on wide gaps. Their differences between two substrates under one metal beat predicting none, though for electrons only narrowly without the gaps of over 5 eV, but those between two metals on one substrate didn't: they were 0.44 eV off against 0.38, though 70% of those measured at 0.2 eV or more had the right sign. The works were compared with those of 62 pairs, mostly from liquid drops on ceramics or glass and then raised by 28% (the median by which the solid metals' calculated surface energies exceed their liquids' measured surface tensions), and were 0.76 J/m² too high on average, most of all on nitrides, SiC and diamond, and their differences were worse than predicting none (1.04 against 0.54 J/m²). The dipole is unchecked. Where two metals' barriers were calculated to differ by 0.65 eV or more, the measured difference was typically a third of that, so a ranking of metals is the calculation's, and may not hold in real contacts. The 25 electron barriers that were calculated at 0.6 eV or less, with 1.5 eV or more for holes, were 0.5 eV too low on average. About a fifth of the library was added after this comparison: most of its magnets, ordered alloys and semimetals, every crystal of over 24 atoms, and those with Pr, Nd or a noble gas. Eleven electron barriers with those metals, seven of them Cr's, were then 0.77 eV off, or 0.43 without Cr on BN, which was 2.2 eV too low. Three more were stopped unfinished.", "properties": {"electron barrier": {"bar": "missed, with an error in a change of substrate of 0.63 eV, against a bar of 0.40 and 1.31 for predicting no change", "least_change_taken_as_resolved": "0.65 eV"}, "hole barrier": {"bar": "missed, with an error in a change of substrate of 0.80 eV, against a bar of 0.40 and 1.71 for predicting no change", "least_change_taken_as_resolved": "0.8 eV"}}, "failed": {"a barrier's change between two metals on one substrate": "an error of 0.44 eV, against a bar of 0.40 and 0.38 for predicting no change", "work of separation": "an error in a change of 1.04 J/m², against a bar of 0.45 and 0.54 for predicting no change"}}, "known_limit": "Against measurements of liquid metals on crystals with a gap, this method's works of separation did worse than predicting no change. They are those of ideal, clean faces, and can be many times the measured ones, above all on diamond, SiC and nitrides.", "warnings": ["Nothing tests how far the two crystals would react in time, or whether this interface could be grown. Other faces, endings or oxygen contents can give very different values."], "substrate": {"formula": "AgYTe2", "space_group": "P-42_1m", "lattice_lengths_A": [7.124, 7.124, 4.634], "face": "(001)", "cells_in_the_ending": 1, "outer_planes_before_relaxing": "Te₂, Y at 0.4 Å, Ag₂ at 1.3 Å, Y at 2.3 Å", "on_the_relaxed_bare_face": "each element's outermost atom lies at a depth of 0.0 Å for Te, 0.9 Å for Y and 1.4 Å for Ag", "hse06_gap_eV": 1.44, "r2scan_rvv10_gap_without_spin_orbit_coupling_eV": 1.08, "spin_orbit_coupling_included": true, "bare_ionisation_energy_eV": 5.09, "bare_electron_affinity_eV": 3.65}, "film": {"formula": "NbN", "space_group": "Fm-3m", "lattice_lengths_A": [4.404, 4.404, 4.404], "face": "(100)", "cells_in_the_ending": 1, "outer_planes_before_relaxing": "NbN, NbN at 2.2 Å", "on_the_relaxed_bare_face": "each element's outermost atom lies at a depth of 0.0 Å for N and 0.3 Å for Nb", "note": "The lattice lengths are the unstrained crystal's, and the bare levels the strained film's.", "bare_work_function_eV": 2.84}, "fit": "5 cells of NbN(100) on 1 of AgYTe₂(001), with [031] along [100], in 50.8 Å² and 100 atoms; the film is strained by +2.3% and +2.3% in the plane and −0.6% along its normal", "values": {"electron_barrier_eV": 0.42, "hole_barrier_eV": 1.02, "work_of_separation_J_per_m2": 0.97, "shortest_distance_across_A": 2.37, "interface_dipole_eV": -1.23}, "standard_errors": {}, "definitions": {"electron_barrier_eV": "The substrate's conduction edge less the Fermi level.", "hole_barrier_eV": "The Fermi level less the substrate's valence edge.", "work_of_separation_J_per_m2": "The energy to part the interface into two relaxed slabs, with the film still strained.", "shortest_distance_across_A": "The shortest distance between an atom of the substrate and one of the film.", "interface_dipole_eV": "How far joining raises the film's levels against the substrate's, from where a common vacuum level puts them."}, "search": ["the learned potential PET-MAD, with D3's dispersion, relaxed 32 placings, and has a work of separation of 0.75 J/m² for this one", "AgYTe₂ ends, before relaxing and in one cell of its face, in Te₂, Y at 0.4 Å, Ag₂ at 1.3 Å, Y at 2.3 Å", "NbN ends, before relaxing and in one cell of its face, in NbN, NbN at 2.2 Å"], "other_endings": [], "bonding": "shortest distance across 2.37 Å (N–Y, the film's atom first); contacts within 1.17 times their covalent radii and 0.7 Å of both atoms' shortest: N–Y 2.0 per nm² at 2.37 Å, Nb–Te 5.9 per nm² at 2.88–3.07 Å, Nb–Ag 2.0 per nm² at 3.32 Å", "structure": {"cell_A": [[7.124, 0.0, 0.0], [0.0, 7.124, 0.0], [0.0, 0.0, 48.0]], "symbols": "Te Te Y Ag Ag Y Te Te Te Te Y Ag Ag Y Te Te Te Te Y Ag Ag Y Te Te Te Te Y Ag Ag Y Te Te Te Te Y Ag Ag Y Te Te Nb N Nb N Nb N Nb N Nb N Nb N Nb N Nb N Nb N Nb N Nb N Nb N Nb N Nb N Nb N Nb N Nb N Nb N Nb N Nb N Nb N Nb N Nb N Nb N Nb N Nb N Nb N Nb N Nb N Nb N", "substrate_atoms": 40, "positions_from_the_learned_potential_A": [[2.02, 1.55, 6.62], [5.11, 5.59, 6.62], [7.12, 3.57, 7.48], [0.0, 0.0, 7.98], [3.56, 3.57, 7.97], [3.56, 0.0, 8.78], [1.51, 5.08, 9.45], [5.61, 2.05, 9.45], [2.12, 1.44, 11.32], [5.0, 5.68, 11.32], [0.0, 3.56, 11.7], [0.0, 0.0, 12.64], [3.56, 3.56, 12.64], [3.56, 0.0, 13.58], [1.44, 5.0, 13.96], [5.68, 2.12, 13.96], [2.12, 1.44, 15.95], [5.0, 5.68, 15.95], [0.0, 3.56, 16.34], [0.0, 0.0, 17.27], [3.56, 3.56, 17.27], [3.56, 0.0, 18.21], [1.44, 5.0, 18.6], [5.68, 2.12, 18.6], [2.12, 1.44, 20.58], [5.0, 5.68, 20.58], [0.0, 3.56, 20.97], [0.0, 0.0, 21.91], [3.56, 3.56, 21.91], [3.56, 0.0, 22.85], [1.47, 5.01, 23.2], [5.66, 2.11, 23.21], [2.02, 1.27, 25.32], [5.08, 5.77, 25.28], [0.02, 3.55, 25.42], [7.08, 7.11, 26.99], [3.48, 3.57, 26.1], [3.64, 0.0, 27.63], [1.54, 4.88, 27.72], [5.52, 2.27, 27.6], [2.35, 3.02, 41.12], [3.06, 5.16, 41.38], [3.06, 5.16, 39.2], [2.35, 3.02, 39.04], [2.34, 3.02, 36.89], [3.05, 5.15, 36.89], [3.02, 5.24, 34.74], [2.6, 3.08, 34.69], [2.4, 3.21, 32.47], [3.26, 5.29, 32.55], [3.01, 5.1, 30.42], [2.56, 3.01, 30.29], [3.77, 0.17, 41.12], [4.49, 2.31, 41.38], [4.49, 2.31, 39.2], [3.77, 0.17, 39.04], [3.77, 0.17, 36.89], [4.48, 2.3, 36.89], [4.7, 2.25, 34.76], [3.87, 0.18, 34.59], [4.01, 0.27, 32.3], [4.51, 2.43, 32.57], [4.76, 2.23, 30.4], [3.84, 0.15, 30.02], [6.62, 1.6, 41.12], [0.22, 3.74, 41.38], [0.21, 3.73, 39.2], [6.62, 1.6, 39.04], [6.62, 1.59, 36.89], [0.2, 3.73, 36.89], [0.5, 3.9, 34.76], [6.89, 1.77, 34.73], [6.58, 1.6, 32.54], [0.22, 3.71, 32.59], [0.49, 3.86, 30.48], [6.86, 1.68, 30.39], [0.92, 5.87, 41.12], [1.64, 0.89, 41.38], [1.64, 0.88, 39.2], [0.92, 5.87, 39.04], [0.92, 5.87, 36.89], [1.63, 0.88, 36.89], [1.89, 1.0, 34.8], [0.95, 6.11, 34.75], [1.1, 5.76, 32.58], [1.77, 0.96, 32.55], [1.76, 1.05, 30.53], [0.99, 6.02, 30.49], [5.2, 4.45, 41.12], [5.91, 6.59, 41.38], [5.91, 6.58, 39.2], [5.2, 4.45, 39.04], [5.19, 4.44, 36.89], [5.9, 6.58, 36.89], [5.96, 6.84, 34.76], [5.31, 4.52, 34.76], [5.29, 4.51, 32.46], [6.09, 6.55, 32.57], [6.0, 6.71, 30.48], [5.37, 4.49, 30.38]], "relaxed_positions_A": [[2.02, 1.55, 6.62], [5.11, 5.59, 6.62], [7.12, 3.57, 7.48], [0.0, 0.0, 7.98], [3.56, 3.57, 7.97], [3.56, 0.0, 8.78], [1.51, 5.08, 9.45], [5.61, 2.05, 9.45], [2.12, 1.44, 11.32], [5.0, 5.68, 11.32], [0.0, 3.56, 11.7], [0.0, 0.0, 12.64], [3.56, 3.56, 12.64], [3.56, 0.0, 13.58], [1.44, 5.0, 13.96], [5.68, 2.12, 13.96], [2.12, 1.44, 15.95], [5.0, 5.68, 15.95], [0.0, 3.56, 16.34], [0.0, 0.0, 17.27], [3.56, 3.56, 17.27], [3.56, 0.0, 18.21], [1.44, 5.0, 18.6], [5.68, 2.12, 18.6], [2.12, 1.44, 20.58], [5.0, 5.68, 20.58], [0.0, 3.56, 20.97], [0.0, 0.0, 21.91], [3.56, 3.56, 21.91], [3.56, 0.0, 22.85], [1.47, 5.0, 23.19], [5.65, 2.13, 23.18], [1.99, 1.27, 25.3], [5.16, 5.84, 25.24], [0.01, 3.53, 25.43], [7.17, 7.27, 27.27], [3.42, 3.69, 25.84], [3.66, -0.04, 27.63], [1.55, 4.89, 27.66], [5.37, 2.33, 27.48], [2.43, 3.17, 41.0], [3.15, 5.31, 41.26], [3.14, 5.31, 39.08], [2.43, 3.17, 38.92], [2.42, 3.17, 36.77], [3.13, 5.3, 36.77], [2.95, 5.16, 34.65], [2.58, 3.06, 34.53], [2.33, 3.24, 32.32], [3.22, 5.37, 32.46], [2.97, 5.08, 30.3], [2.55, 3.01, 30.13], [3.86, 0.32, 41.0], [4.57, 2.46, 41.26], [4.57, 2.46, 39.08], [3.85, 0.32, 38.92], [3.85, 0.32, 36.77], [4.56, 2.45, 36.77], [4.66, 2.21, 34.65], [3.8, 0.14, 34.47], [4.01, 0.37, 32.19], [4.5, 2.5, 32.47], [4.76, 2.31, 30.29], [3.81, 0.18, 29.98], [6.71, 1.74, 41.0], [0.3, 3.88, 41.26], [0.29, 3.88, 39.08], [6.7, 1.75, 38.92], [6.7, 1.74, 36.77], [0.28, 3.88, 36.77], [0.47, 3.96, 34.63], [6.86, 1.79, 34.6], [6.6, 1.61, 32.39], [0.15, 3.78, 32.47], [0.47, 3.9, 30.35], [6.81, 1.78, 30.21], [1.01, 6.02, 41.0], [1.72, 1.03, 41.26], [1.72, 1.03, 39.08], [1.0, 6.02, 38.92], [1.0, 6.01, 36.77], [1.71, 1.03, 36.77], [1.92, 1.05, 34.66], [0.91, 6.16, 34.63], [1.12, 5.83, 32.48], [1.76, 0.99, 32.4], [1.66, 1.13, 30.35], [0.99, 6.05, 30.39], [5.28, 4.59, 41.0], [6.0, 6.73, 41.26], [5.99, 6.73, 39.08], [5.28, 4.6, 38.92], [5.27, 4.59, 36.77], [5.98, 6.73, 36.77], [5.87, 6.89, 34.63], [5.29, 4.55, 34.66], [5.18, 4.56, 32.34], [6.06, 6.57, 32.46], [6.03, 6.79, 30.35], [5.36, 4.55, 30.29]], "largest_force_eV_per_A": 0.061}, "run_times": ["structure search with the learned potential PET-MAD and D3 (100 atoms): 166 s on 16 vCPUs (AMD EPYC).", "r²SCAN+rVV10 potentials and edges of a bulk crystal in our DFT code (8 atoms): 6 s on 16 vCPUs (AMD EPYC).", "HSE06 band edges of a bulk crystal in our DFT code (8 atoms): 19 s on 16 vCPUs (AMD EPYC).", "r²SCAN+rVV10 relaxation of a slab in our DFT code, 3 runs (40 to 100 atoms): 24 to 1,195 s each on 16 vCPUs (AMD EPYC, Intel Xeon).", "r²SCAN+rVV10 single point of a slab in our DFT code, 3 runs (40 to 100 atoms): 65 to 319 s each on 16 vCPUs (AMD EPYC)."]}